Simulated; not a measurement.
{"formula": "BaAl2SiS6", "space_group": "P1", "property": "elastic stiffness", "method": {"name": "r²SCAN, from the stresses under strains of about 1% with the atoms relaxed, at 0 K", "program": "dft", "known_error": "In our tests of r²SCAN on semiconductors and insulators without moments, the bulk modulus was typically 6% from the measured one (167 crystals), and the shear modulus 4%, mostly too high (57)."}, "notes": ["The constants are the independent ones, in Voigt's notation, with x along a and y in the plane of a and b.", "The first three moduli are a polycrystal's, as Hill's means of Reuss's and Voigt's bounds, and they give the sound speeds and the Debye temperature. The hydrostatic bulk modulus is a single crystal's, in the limit of zero pressure. The minimum conductivity is Cahill's estimate of what vibrations alone would carry in the same solid fully disordered, at high temperature, and isn't the crystal's.", "An elastically stable crystal can still have unstable vibrations.", "The remaining notes are on the crystal's structure and ground state.", "The gap in r²SCAN is typically 20 to 30% too narrow, by our tests."], "values": {"bulk_modulus_GPa": 37.0, "shear_modulus_GPa": 20.3, "young_modulus_GPa": 51.5, "poisson_ratio": 0.27, "elastically_stable": true, "elastic_constants_GPa": {"C11": 75.9, "C12": 22.5, "C13": 11.2, "C22": 74.7, "C23": 21.6, "C33": 76.0, "C44": 23.5, "C55": 12.3, "C66": 21.2, "C14": 5.0, "C15": -0.3, "C16": 3.6, "C24": 2.1, "C25": 2.3, "C26": -8.2, "C34": -2.5, "C35": 6.4, "C36": 2.2, "C45": 3.9, "C46": 1.1, "C56": 4.6}, "density_g_per_cm3": 2.95, "hydrostatic_bulk_modulus_GPa": 36.5, "bulk_modulus_bounds_GPa": [36.5, 37.5], "shear_modulus_bounds_GPa": [17.8, 22.8], "universal_anisotropy_index": 1.4, "bulk_over_shear_modulus": 1.82, "young_moduli_along_x_y_z_GPa": [65.3, 58.3, 65.3], "linear_compressibilities_along_x_y_z_per_TPa": [9.17, 8.21, 10.0], "longitudinal_sound_speed_km_per_s": 4.66, "transverse_sound_speed_km_per_s": 2.62, "mean_sound_speed_km_per_s": 2.92, "debye_temperature_K": 305, "minimum_lattice_thermal_conductivity_W_per_m_K": 0.68}, "structure": {"cell": {"a": 6.157, "b": 6.241, "c": 6.398, "alpha": 99.28, "beta": 103.82, "gamma": 98.17}, "sites": [["Ba", "1a", 0, 0, 0], ["Al", "1a", 0.5247, 0.3865, 0.8238], ["Al", "1a", 0.7869, 0.5255, 0.4163], ["Si", "1a", 0.3699, 0.8133, 0.556], ["S", "1a", 0.1092, 0.5936, 0.2998], ["S", "1a", 0.2458, 0.1172, 0.5817], ["S", "1a", 0.4219, 0.7231, 0.8681], ["S", "1a", 0.5653, 0.2629, 0.1372], ["S", "1a", 0.6788, 0.858, 0.4637], ["S", "1a", 0.8582, 0.4332, 0.7454]], "relaxed_in": "r²SCAN", "starting_structure": "a guess, made by putting other elements into another crystal's structure, and relaxing or resizing it with learned potentials"}, "ground_state": {"method": "r²SCAN", "program": "dft", "energy_above_hull_meV_per_atom": 0, "magnetic_order": "none"}, "run_times": {"this_property": ["r²SCAN relaxation in a fixed cell for the elastic constants, 13 runs (10 atoms, 96 k-points): from 14 s (3 steps) to 40 s (6 steps) on 16 vCPUs (AMD EPYC), summing to 4.4 min."]}}